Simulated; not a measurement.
{"formula": "Au4Al3Sn", "space_group": "Pmm2", "property": "orbital make-up of the electronic states", "method": {"name": "r²SCAN, with Löwdin's projections of the states", "program": "our DFT code", "known_error": "In our tests on 61 crystals, our DFT code and VASP agreed within 0.05 eV on a centre and 1 point on a share nine times in ten, but another choice of orbitals often changes a share by 10 to 60% of itself, and typically moves a centre by 0.1 eV, or by 0.3 for an early metal's d and 0.7 for a metal's p."}, "notes": ["Our DFT code projects the states on free atoms' orbitals, made orthogonal by Löwdin's method, and our own script averages over energy, so counts and shares are approximate.", "A shell's centre is the mean energy of the middle 80% of its filled states, over all its element's atoms, and its marks are the means around their 10% and 90% points. Its count includes its share of the bonds, so a formally empty shell has one too.", "Energies are from the Fermi level, and states are counted down to −12 eV, or −17 for Al 3p, Sn 5s and Sn 5p. A shell may have gaps between its marks, so its centre is a mean and needn't be a level. Weight in a distant band can pull a mark far out, and the centre too.", "Densities of states are of both spins, and are converged to about 5%, except beside narrow peaks and in dips. Those at the Fermi level are averaged over about 0.1 eV, so beside a steep edge they take in its tail.", "The rest of the states lies in shells that aren't named, such as most elements' outer s, or in no orbital, as between the atoms. Most metals' empty p shells aren't projected on, so their neighbours' counts and shares take in part of that weight.", "These states are calculated without spin–orbit coupling, which would split Au 5d and Sn 5p."], "structure": {"cell": {"a": 3.382, "b": 4.177, "c": 10.303}, "sites": [["Au", "1a", 0, 0, 0], ["Au", "1b", 0, 0.5, 0.1988], ["Au", "1c", 0.5, 0, 0.4858], ["Au", "1d", 0.5, 0.5, 0.6691], ["Al", "1a", 0, 0, 0.7231], ["Al", "1b", 0, 0.5, 0.4448], ["Al", "1c", 0.5, 0, 0.2391], ["Sn", "1d", 0.5, 0.5, 0.9308]], "relaxed_in": "r²SCAN", "starting_structure": "a guess, made by putting other elements into another crystal's structure, and relaxing or resizing it with learned potentials"}, "values": {"filled_shells": {"Au 5d": {"electrons_per_atom": 9.6, "centre_eV": -5.58, "lower_mark_eV": -7.0, "upper_mark_eV": -4.0}, "Al 3p": {"electrons_per_atom": 2.2, "centre_eV": -4.3, "lower_mark_eV": -8.5, "upper_mark_eV": -0.7}, "Sn 5s": {"electrons_per_atom": 1.6, "centre_eV": -7.35, "lower_mark_eV": -10.7, "upper_mark_eV": -1.6}, "Sn 5p": {"electrons_per_atom": 2.6, "centre_eV": -4.32, "lower_mark_eV": -8.2, "upper_mark_eV": -0.8}}, "states_at_the_fermi_level_per_eV_per_atom": 0.27, "mean_states_per_eV_per_atom_in_ranges_from_the_fermi_level": {"−1.5 to 0 eV": 0.31, "−0.3 to 0 eV": 0.28, "0 to 0.3 eV": 0.24, "0 to 1.5 eV": 0.3}, "shares_at_the_fermi_level_percent": {"Al 3p": 38, "Sn 5p": 15, "Au 5d": 12, "Sn 5s": 4, "the rest": 31}, "states_at_the_fermi_level_per_eV_per_atom_of_its_element": {"Au 5d": 0.066, "Al 3p": 0.27, "Sn 5s": 0.078, "Sn 5p": 0.32}}, "ground_state": {"method": "r²SCAN", "program": "our DFT code", "energy_above_hull_meV_per_atom": 102, "magnetic_order": "none"}, "notes_on_the_results": {"notes": ["Within 1.5 eV of the Fermi level the density of states, per eV and atom and averaged over about 0.1 eV, is highest (0.36) at the lower end of that range. Within 1.5 eV of the Fermi level it is lowest (0.23) at +0.25 eV."]}, "run_times": {"this_property": ["Our DFT code, r²SCAN single point with density of states (8 atoms, 396 k-points, 2,128-point k-mesh for the density of states): 29 s on 16 vCPUs (AMD EPYC)."]}}